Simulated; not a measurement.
{"property": "nucleation of a metal on a surface: a small cluster, flat against heaped", "metal": "Zn", "atoms": 2, "substrate": "monolayer 1T-HfS₂", "series": ["Zn clusters on monolayer 1T-HfS₂, by the number of atoms", "Clusters of 2 atoms on monolayer 1T-HfS₂, by the metal", "Clusters of 2 Zn atoms, by the substrate"], "slab": "It's one free-standing layer. Its cell has 48 atoms.", "method": "Plane-wave PAW DFT, with a dipole correction, a 2×2 k-mesh and 0.03 eV of Gaussian smearing, from which the energies are extrapolated to none. r²SCAN+rVV10 (cutoff 450 eV) chose the structures. PBEsol (420 eV) and rev-vdW-DF2 (420 eV) relaxed those again wherever they give a value, with no wider search. Each of these has its own lattice constant. HSE06+D3(BJ) (420 eV) gives single points on r²SCAN+rVV10's structures. In the DFT code each final energy had a search for lower electronic states with collinear spins, which doesn't try every magnetic order. There is no spin–orbit, zero-point or thermal term, and no vibrations were calculated. The free atom is in each method's lowest state, which needn't be the real atom's.", "search": "The learned potentials PET-MAD-S v1.6.0 and PET-OMat-S v1.0.0 (with D3) and a third one relaxed 350 random, grown and altered starts, and any that split or came within 4.3 Å of its periodic image was dropped. r²SCAN+rVV10 at 450 eV on a 1×1 k-mesh shifted off Γ began to relax 16 of their low structures, and went on with 6, of which 4 had the full settings. A potential also chose some of the relaxations' steps, but every structure here ends on DFT's own forces (at most 0.06 eV/Å, or 0.08 in the other relaxed methods).", "definitions": "A cluster is heaped if an atom sits on top of others, or stands over 1.2 Å above one and clearly further from the slab, so an upright one counts. Any other is called flat, and can be tilted, puckered or even three-dimensional. Either may be a saddle. One under which a bond of the slab has parted counts apart, as reacted. Reactions, alloying and defects weren't searched for. But for their difference, the energies are of the lower of flat and heaped, and a positive binding is a gain.", "known_errors": "This method missed our own marks against measurements. In r²SCAN+rVV10, dimers' binding on metals had a median error of 47% (0.09 eV; always guessing the measured median gives 34%), too strong in 6 of 14, with the right sign in 10 of 11 changes over 0.1 eV. Lone atoms' binding, nearly all on metals, had a median error of 26% (0.53 eV; always guessing the measured median gives 15%), too strong in 21 of 26, with the right sign in 48 of 62 changes over 0.1 eV. Whether the flat cluster of six is the lower gave the observed wetting in 50 of 59 pairs, and wrongly said 'wets' in 9 and 'does not wet' in 0, while guessing that metals alone are wetted gets 50. No nitride, silica or passivated face was among these. A search of twice the effort from another seed, on 25 random pairs of this sort, ended over 0.1 eV lower for 8 of 129 structures and as much higher for 1 (by at most 1.2 eV, or 11% of that one's binding against free atoms). It found 6 forms that the first hadn't, and missed 3. With a denser mesh (and a metal one layer thicker) or a wider sheet, the binding per atom of 12 clusters of four against free atoms moved by at most 0.09 eV (2%). Heaped less flat moved by at most 0.11 eV (10% of its mean size), but for one case whose new search missed the lowest heap, by 2.0 eV.", "doubts": ["Some of these results are doubtful; see the notes after them."], "energies_eV": {"heaped less flat, for the whole cluster (positive if flat is lower)": {"r²SCAN+rVV10": -0.05, "PBEsol": 0.01, "rev-vdW-DF2": 0.13, "HSE06+D3(BJ)": 0.05}, "binding per atom, against lone adatoms": {"r²SCAN+rVV10": 0.22, "PBEsol": 0.26, "rev-vdW-DF2": 0.07, "HSE06+D3(BJ)": -0.04}, "binding of the last atom, against a lone adatom": {"r²SCAN+rVV10": 0.43, "PBEsol": 0.53, "rev-vdW-DF2": 0.13, "HSE06+D3(BJ)": -0.08}, "energy per atom over the bulk metal": {"r²SCAN+rVV10": 1.29, "PBEsol": 1.08, "rev-vdW-DF2": 0.88}, "binding per atom, against free atoms": {"r²SCAN+rVV10": 0.4, "PBEsol": 0.5, "rev-vdW-DF2": 0.23, "HSE06+D3(BJ)": 0.33}}, "agreement_on_the_sign": {"heaped less flat, for the whole cluster (positive if flat is lower)": "too close to tell, as a value is within 0.05 eV of zero", "binding per atom, against lone adatoms": "too close to tell, as a value is within 0.04 eV of zero"}, "structures_in_r²SCAN+rVV10": {"surface_cell_ang": [[14.53, 0.0], [7.27, 12.59]], "flat": {"shape": "a line", "raised_atoms": 0, "distances_between_neighbours_ang": [2.5], "each_atom's_nearest_in_the_slab_ang": ["S 2.61", "S 2.59, S 2.60"], "heights_over_the_clean_slab's_highest_atom_but_H_ang": [2.33, 1.82], "largest_move_of_a_slab_atom_but_H_ang": 0.18, "bader_charge_e": 0.67, "atoms'_Hirshfeld_moments_muB": [0.0, 0.0], "moment_of_the_cell_muB": 0.0, "highest_filled_and_lowest_empty_level_on_the_mesh_from_the_vacuum_eV": [-4.93, -4.76], "binding_within_the_cluster_lifted_off_and_frozen_eV": -0.04, "binding_of_that_frozen_cluster_to_the_slab_eV": 0.78, "distance_to_its_periodic_image_ang": 12.4, "atoms_from_its_middle_ang": ["Zn 1.08 0.57 0.25", "Zn -1.08 -0.57 -0.25"], "nearest_slab_atoms_ang": ["S -1.56 1.16 -2.12", "S 0.19 -1.87 -2.12", "S 2.01 1.20 -2.10", "S -3.33 -1.87 -2.08"]}, "heaped": {"shape": "a line", "raised_atoms": 1, "distances_between_neighbours_ang": [2.45], "each_atom's_nearest_in_the_slab_ang": ["S 4.25", "S 2.43, S 2.44, S 2.45"], "heights_over_the_clean_slab's_highest_atom_but_H_ang": [3.76, 1.32], "largest_move_of_a_slab_atom_but_H_ang": 0.14, "bader_charge_e": 0.79, "atoms'_Hirshfeld_moments_muB": [-0.4, -0.2], "moment_of_the_cell_muB": -0.9, "work_function_eV": 4.5, "binding_within_the_cluster_lifted_off_and_frozen_eV": -0.09, "binding_of_that_frozen_cluster_to_the_slab_eV": 0.88, "distance_to_its_periodic_image_ang": 14.5, "atoms_from_its_middle_ang": ["Zn 0.02 -0.06 1.22", "Zn -0.02 0.06 -1.22"], "nearest_slab_atoms_ang": ["S -0.02 2.10 -2.55", "S -1.79 -0.96 -2.56", "S 1.75 -0.96 -2.56"]}}, "states_in_HSE06+D3(BJ)": {"flat": {"moment_of_the_cell_muB": 0.0, "highest_filled_and_lowest_empty_level_on_the_mesh_from_the_vacuum_eV": [-4.83, -4.52]}, "heaped": {"moment_of_the_cell_muB": -1.0, "work_function_eV": 4.32}, "clean slab": {"band_edges_from_the_vacuum_on_a_3x3_mesh_through_Gamma_eV": [-7.02, -4.89]}, "D3's_part_of_heaped_less_flat_which_can_jump_with_coordination_eV": 0.07}, "lone_adatom": {"binding_against_the_free_atom_eV": {"r²SCAN+rVV10": 0.18, "PBEsol": 0.23, "rev-vdW-DF2": 0.16, "HSE06+D3(BJ)": 0.38}, "in_r²SCAN+rVV10": {"each_atom's_nearest_in_the_slab_ang": ["S 3.27"], "heights_over_the_clean_slab's_highest_atom_but_H_ang": [2.53], "largest_move_of_a_slab_atom_but_H_ang": 0.03, "bader_charge_e": 0.11, "atoms'_Hirshfeld_moments_muB": [0.0], "moment_of_the_cell_muB": 0.0, "highest_filled_and_lowest_empty_level_on_the_mesh_from_the_vacuum_eV": [-5.91, -5.09]}}, "free_atom's_unpaired_electrons": {"r²SCAN+rVV10": 0.0, "PBEsol": 0.0, "rev-vdW-DF2": 0.0, "HSE06+D3(BJ)": 0.0}, "bulk_metal_cohesive_energy_eV": {"r²SCAN+rVV10": 1.69, "PBEsol": 1.58, "rev-vdW-DF2": 1.1}, "clean_slab_in_r²SCAN+rVV10": {"band_edges_from_the_vacuum_on_a_3x3_mesh_through_Gamma_eV": [-6.71, -5.08]}, "notes_on_the_results": {"doubts": ["The program questioned the state or energy of the heaped cluster in HSE06+D3(BJ) (excitonic_instability)."]}, "run_times": ["relaxations with a learned potential, and not DFT, 6 runs (49 to 50 atoms): 1 to 8 s each on one shared H100.", "search for a cluster's structures on the learned potential PET-MAD-S v1.6.0, 2 runs (49 to 50 atoms): 82 to 89 s each on 8 vCPUs (AMD EPYC, Intel Xeon).", "search for a cluster's structures on the learned potential PET-OMat-S v1.0.0, 2 runs (49 to 50 atoms): 76 to 95 s each on 8 vCPUs (AMD EPYC, Intel Xeon).", "r²SCAN+rVV10 points of a first look at a cluster, in the DFT code, 7 runs (49 to 50 atoms): 9 to 12 s each on one H100.", "r²SCAN+rVV10 points of a first look at a cluster (first steps chosen on PET-MAD-S v1.6.0, corrected to them), in the DFT code, 9 runs (49 to 50 atoms): 16 to 19 s each on one H100.", "r²SCAN+rVV10 points of a first look at a cluster (first steps chosen on PET-OMat-S v1.0.0, corrected to them), in the DFT code, 8 runs (49 to 50 atoms): 14 to 20 s each on one H100.", "r²SCAN+rVV10 points that relax a cluster, in the DFT code, 2 runs (50 atoms): 12 to 15 s each on one H100.", "r²SCAN+rVV10 points that relax a cluster (first steps chosen on PET-OMat-S v1.0.0, corrected to them), in the DFT code, 2 runs (50 atoms): 17 to 27 s each on one H100.", "r²SCAN+rVV10 points that relax a cluster (first steps chosen on PET-MAD-S v1.6.0, corrected to them), in the DFT code, 4 runs (49 to 50 atoms): 14 to 24 s each on one H100.", "r²SCAN+rVV10 points that relax a cluster, with the search for lower states (first steps chosen on PET-OMat-S v1.0.0, corrected to them), in the DFT code, 2 runs (50 atoms): 30 to 31 s each on one H100.", "r²SCAN+rVV10 points that relax a cluster, with the search for lower states, in the DFT code, 3 runs (49 to 50 atoms): 20 to 36 s each on one H100.", "PBEsol points that relax a cluster, with the search for lower states, in the DFT code (50 atoms): 25 s on one H100.", "rev-vdW-DF2 points that relax a cluster, with the search for lower states, in the DFT code (50 atoms): 20 s on one H100.", "HSE06+D3(BJ) single point of a cluster on its slab, with the search for lower states, in the DFT code, 3 runs (49 to 50 atoms): 37 to 69 s each on one H100.", "r²SCAN+rVV10 single points of a cluster lifted off its slab, with the search for lower states, in the DFT code, 2 runs (2 atoms): 9 s each on one H100.", "PBEsol points that relax a cluster, with the search for lower states (first steps chosen on PET-OMat-S v1.0.0, corrected to them), in the DFT code (50 atoms): 28 s on one H100.", "rev-vdW-DF2 points that relax a cluster, with the search for lower states (first steps chosen on PET-OMat-S v1.0.0, corrected to them), in the DFT code (50 atoms): 30 s on one H100.", "r²SCAN+rVV10 scan of a sheet's lattice constant in the DFT code (3 atoms): 15 s on 8 vCPUs (AMD EPYC).", "r²SCAN+rVV10 relaxation of a clean slab (48 atoms): 117 s on 16 vCPUs (AMD EPYC).", "test of whether clusters break a slab's bonds, on the learned potential PET-MAD-S v1.6.0 (52 atoms): 65 s on 4 vCPUs (AMD EPYC).", "test of whether clusters break a slab's bonds, on the learned potential PET-OMat-S v1.0.0 (52 atoms): 67 s on 4 vCPUs (AMD EPYC).", "drawing of a cluster's random starts, 14 runs (49 to 54 atoms): 2 to 4 s each on 4 vCPUs (AMD EPYC, Intel Xeon).", "r²SCAN+rVV10 points that relax a cluster, with the search for lower states (first steps chosen on PET-MAD-S v1.6.0, corrected to them), in the DFT code (49 atoms): 26 s on one H100.", "PBEsol scan of a sheet's lattice constant in the DFT code (3 atoms): 12 s on 8 vCPUs (AMD EPYC).", "PBEsol relaxation of a clean slab, 2 runs (48 atoms): 10 to 64 s each on 16 vCPUs (AMD EPYC).", "PBEsol points that relax a cluster, with the search for lower states (first steps chosen on PET-MAD-S v1.6.0, corrected to them), in the DFT code (49 atoms): 32 s on one H100.", "rev-vdW-DF2 scan of a sheet's lattice constant in the DFT code (3 atoms): 22 s on 8 vCPUs (AMD EPYC).", "rev-vdW-DF2 relaxation of a clean slab, 2 runs (48 atoms): 16 to 144 s each on 16 vCPUs (AMD EPYC).", "rev-vdW-DF2 points that relax a cluster, with the search for lower states (first steps chosen on PET-MAD-S v1.6.0, corrected to them), in the DFT code (49 atoms): 30 s on one H100.", "r²SCAN+rVV10 single point of a clean slab, with the search for lower states, in the DFT code (48 atoms): 104 s on 16 vCPUs (AMD EPYC).", "r²SCAN+rVV10 states of a free atom in the DFT code (1 atoms): 23 s on 8 vCPUs (AMD EPYC).", "r²SCAN+rVV10 relaxation of a bulk metal in the DFT code (2 atoms): 10 s on 8 vCPUs (AMD EPYC).", "r²SCAN+rVV10 single point of a clean slab, for its band edges, in the DFT code (48 atoms): 10 s on one H200.", "PBEsol single point of a clean slab, with the search for lower states, in the DFT code (48 atoms): 49 s on 16 vCPUs (AMD EPYC).", "PBEsol states of a free atom in the DFT code (1 atoms): 11 s on 8 vCPUs (AMD EPYC).", "PBEsol relaxation of a bulk metal in the DFT code (2 atoms): 8 s on 8 vCPUs (AMD EPYC).", "rev-vdW-DF2 single point of a clean slab, with the search for lower states, in the DFT code (48 atoms): 61 s on 16 vCPUs (AMD EPYC).", "rev-vdW-DF2 states of a free atom in the DFT code (1 atoms): 14 s on 8 vCPUs (AMD EPYC).", "rev-vdW-DF2 relaxation of a bulk metal in the DFT code (2 atoms): 12 s on 8 vCPUs (AMD EPYC).", "HSE06+D3(BJ) single point of a clean slab, with the search for lower states, in the DFT code (48 atoms): 37 s on one H200.", "HSE06+D3(BJ) states of a free atom in the DFT code (1 atoms): 31 s on 8 vCPUs (AMD EPYC 9755).", "HSE06+D3(BJ) single point of a clean slab, for its band edges, in the DFT code (48 atoms): 12 s on one H200."]}